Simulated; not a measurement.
{"material": "R-3c AlF₃(0001) on P6₃/mmc MoTe₂(0001)", "family": "junctions of semiconductors and insulators", "design": {"substrate": "MoTe2", "film": "AlF3", "fit": 1}, "method": "One abrupt interface between two stoichiometric slabs in vacuum, at 0 K, with the film strained to the substrate. Indices are on the axes of each space group's standard setting. Each crystal was relaxed beforehand in r²SCAN+rVV10 in VASP. The learned potential PET-MAD ranked its faces and endings, and with D3 chose the arrangement, and but for magnetic metals and some other magnets set the film's thinning and inner displacements and each slab's far face, which DFT holds as they are. r²SCAN+rVV10 in our DFT code (PAW, 480 eV, dipole correction) relaxed up to 6 Å on each side of the interface, and the same atoms of each slab alone, for up to three pairs of endings. The values are those of the pair with the highest work of separation less the cost of its two cuts, which is the potential's less what the bare slabs gain in DFT. Band edges are those of the unstrained bulk crystals in HSE06, plus any spin–orbit shift from r²SCAN in VASP, lined up by the atoms' potentials in each slab's middle, and followed to the interface along any field there.", "check_against_measurements": {"summary": "The valence offsets were compared with published measurements on 103 pairs, whatever face was measured, and the conduction offsets on 40, many of them derived from measured gaps. They were 0.91 and 0.93 eV off (root mean square). Half of the valence offsets were within 0.38 eV, but 19 missed by over 1 eV, and the worst by 3.9 eV. Sorted afterwards, those with a face that is said to be made neutral by a partly filled plane, or with a warning of a field, did no better than predicting no change, and those with a gap of over 6 eV were about 1.2 eV off. The work and the dipole are unchecked. About a fifth of the library was added after this comparison: most of its magnets, ordered alloys and semimetals, every crystal of over 24 atoms, and those with Pr, Nd or a noble gas.", "properties": {"valence offset": {"bar": "missed, with a mean error in a change of 0.92 eV, against a bar of 0.35 and 1.76 for predicting no change", "least_change_taken_as_resolved": "0.95 eV"}, "conduction offset": {"bar": "missed, with a mean error in a change of 0.70 eV, against a bar of 0.35 and 1.42 for predicting no change", "least_change_taken_as_resolved": "0.95 eV"}}}, "known_limit": "Our DFT code often warns that a k-mesh, which is shifted off Γ, lacks the crystal's symmetry. For 107 bulk crystals with that warning, the HSE06 gaps were within 0.1 eV of VASP's. Its effect on the slabs is untested.", "warnings": ["Nothing tests how far the two crystals would react in time, or whether this interface could be grown. Other faces, endings or oxygen contents can give very different values."], "caution": "Some of these results are doubtful; see the notes after them.", "substrate": {"formula": "MoTe2", "space_group": "P6_3/mmc", "lattice_lengths_A": [3.546, 3.546, 14.239], "face": "(0001)", "cells_in_the_ending": 1, "outer_planes_before_relaxing": "Te, Mo at 1.8 Å", "on_the_relaxed_bare_face": "each element's outermost atom lies at a depth of 0.0 Å for Te and 1.8 Å for Mo", "hse06_gap_eV": 1.21, "r2scan_rvv10_gap_without_spin_orbit_coupling_eV": 0.9, "spin_orbit_coupling_included": true, "bare_ionisation_energy_eV": 5.14, "bare_electron_affinity_eV": 3.93}, "film": {"formula": "AlF3", "space_group": "R-3c", "lattice_lengths_A": [4.795, 4.795, 12.48], "face": "(0001)", "cells_in_the_ending": 2, "outer_planes_before_relaxing": "F₃, Al₂ at 1.0 Å, F₆ at 2.1 Å", "on_the_relaxed_bare_face": "each element's outermost atom lies at a depth of 0.0 Å for F and 1.4 Å for Al", "note": "The lattice lengths are the unstrained crystal's, and the bare levels the strained film's.", "hse06_gap_eV": 10.75, "r2scan_rvv10_gap_without_spin_orbit_coupling_eV": 9.22, "spin_orbit_coupling_included": false, "bare_ionisation_energy_eV": 14.59, "bare_electron_affinity_eV": 3.84}, "fit": "4 cells of AlF₃(0001) on 7 of MoTe₂(0001), with [1-210] along [5-4-10], in 76.2 Å² and 228 atoms; the film is strained by −2.2% and −2.2% in the plane and +0.9% along its normal", "values": {"valence_offset_eV": -9.37, "conduction_offset_eV": 0.17, "work_of_separation_J_per_m2": 0.18, "shortest_distance_across_A": 3.19, "interface_dipole_eV": 0.08, "alignment": "straddling (type I), with the lower conduction edge in MoTe₂ and the higher valence edge in MoTe₂"}, "standard_errors": {"work_of_separation_J_per_m2": 0.04, "valence_offset_eV": 0.29, "conduction_offset_eV": 0.29, "interface_dipole_eV": 0.01, "shortest_distance_across_A": 0.04}, "definitions": {"valence_offset_eV": "The film's valence edge less the substrate's.", "conduction_offset_eV": "The film's conduction edge less the substrate's.", "work_of_separation_J_per_m2": "The energy to part the interface into two relaxed slabs, with the film still strained.", "shortest_distance_across_A": "The shortest distance between an atom of the substrate and one of the film.", "interface_dipole_eV": "How far joining raises the film's levels against the substrate's, from where a common vacuum level puts them.", "standard_errors": "Rough allowances for tied endings, a field in a slab, charge in r²SCAN's bands or a semimetal's gap on the k-mesh. They aren't statistical, and leave out the method's own error."}, "search": ["the learned potential PET-MAD, with D3's dispersion, relaxed 64 placings of 2 pairs of endings, and has a work of separation of 0.41 J/m² for this one", "MoTe₂ ends, before relaxing and in one cell of its face, in Te, Mo at 1.8 Å", "AlF₃(0001) is made neutral by a partly filled outer plane, and ends, before relaxing and in 2 cells of its face, in F₃, Al₂ at 1.0 Å, F₆ at 2.1 Å"], "other_endings": ["in the same DFT with AlF₃ ending in F, Al at 1.0 Å, F₅ at 2.1 Å, which ranks 0.02 J/m² behind: valence offset −8.79 eV, conduction offset +0.75 eV, dipole +0.06 eV and work of separation 0.11 J/m², with a bare ionisation energy of 13.99 eV for AlF₃ and F–Te nearest across (its joined cell's furthest atom, of F, moved 1.94 Å; less sure, for a rearranged joined cell and a rearranged bare slab)", "another pair of endings ties with the first, in this ranking or in the potential's alone, so its values could have come first"], "bonding": "shortest distance across 3.19 Å (F–Te, the film's atom first); contacts within 1.17 times their covalent radii and 0.7 Å of both atoms' shortest: none", "structure": {"cell_A": [[-1.773, 9.212, 0.0], [-7.092, -6.142, 0.0], [0.0, 0.0, 60.48]], "symbols": "Te Mo Te Te Mo Te Te Mo Te Te Mo Te Te Mo Te Te Mo Te Te Mo Te Te Mo Te Te Mo Te Te Mo Te Te Mo Te Te Mo Te Te Mo Te Te Mo Te Te Mo Te Te Mo Te Te Mo Te Te Mo Te Te Mo Te Te Mo Te Te Mo Te Te Mo Te Te Mo Te Te Mo Te Te Mo Te Te Mo Te Te Mo Te Te Mo Te F F F Al Al F F F F F F Al Al F F F F F F Al Al F F F F F F Al Al F F F F F F Al Al F F F F F F Al Al F F F F F F Al Al F F F F F F Al Al F F F F F F Al Al F F F F F F Al Al F F F F F F Al Al F F F F F F Al Al F F F F F F Al Al F F F F F F Al Al F F F F F F Al Al F F F F F F Al Al F F F F F F Al Al F F F F F F Al Al F F F", "substrate_atoms": 84, "positions_from_the_learned_potential_A": [[-3.55, -2.05, 6.65], [-5.33, -1.02, 8.44], [-3.55, -2.05, 10.24], [-5.32, -1.02, 13.71], [-3.55, -2.05, 15.51], [-5.32, -1.02, 17.3], [-3.55, -2.05, 20.83], [-5.32, -1.02, 22.63], [-3.55, -2.05, 24.42], [-5.26, -1.05, 27.91], [-3.49, -2.08, 29.7], [-5.26, -1.06, 31.49], [-5.32, 1.02, 6.65], [-7.1, 2.05, 8.44], [-5.32, 1.02, 10.24], [-7.09, 2.05, 13.71], [-5.32, 1.02, 15.51], [-7.09, 2.05, 17.3], [-5.32, 1.02, 20.83], [-7.09, 2.05, 22.63], [-5.32, 1.02, 24.42], [-7.04, 2.02, 27.9], [-5.27, 1.0, 29.7], [-7.04, 2.02, 31.5], [-1.78, 1.02, 6.65], [-3.55, 2.05, 8.44], [-1.78, 1.02, 10.24], [-3.55, 2.05, 13.71], [-1.77, 1.02, 15.51], [-3.55, 2.05, 17.3], [-1.77, 1.02, 20.83], [-3.55, 2.05, 22.63], [-1.77, 1.02, 24.42], [-3.5, 2.01, 27.89], [-1.72, 1.0, 29.69], [-3.49, 2.02, 31.49], [-3.55, 4.09, 6.65], [-5.33, 5.12, 8.44], [-3.55, 4.09, 10.24], [-5.32, 5.12, 13.71], [-3.55, 4.09, 15.51], [-5.32, 5.12, 17.3], [-3.55, 4.09, 20.83], [-5.32, 5.12, 22.63], [-3.55, 4.09, 24.42], [-5.28, 5.09, 27.9], [-3.51, 4.06, 29.69], [-5.27, 5.08, 31.51], [-7.1, 4.09, 6.65], [-7.1, -4.09, 8.44], [-7.1, 4.09, 10.24], [-7.09, -4.09, 13.71], [-7.09, 4.09, 15.51], [-7.09, -4.09, 17.3], [-7.09, 4.09, 20.83], [-7.09, -4.09, 22.63], [-7.09, 4.09, 24.42], [-7.04, -4.12, 27.9], [-7.04, 4.07, 29.7], [-7.04, -4.12, 31.49], [-7.1, -2.05, 6.65], [-1.78, 5.12, 8.44], [-7.1, -2.05, 10.24], [-1.77, 5.12, 13.71], [-7.09, -2.05, 15.51], [-1.77, 5.12, 17.3], [-7.09, -2.05, 20.83], [-1.77, 5.12, 22.63], [-7.09, -2.05, 24.42], [-1.73, 5.09, 27.9], [-7.04, -2.08, 29.7], [-1.74, 5.08, 31.47], [-1.78, 7.17, 6.65], [-1.78, -1.02, 8.44], [-1.78, 7.16, 10.24], [-1.77, -1.02, 13.71], [-1.77, 7.17, 15.51], [-1.77, -1.02, 17.3], [-1.77, 7.17, 20.83], [-1.77, -1.02, 22.63], [-1.77, 7.17, 24.42], [-1.73, -1.05, 27.9], [-1.72, 7.14, 29.69], [-1.71, -1.04, 31.48], [-6.7, 2.41, 53.83], [-6.78, -3.63, 53.3], [-4.62, -2.12, 53.61], [-6.49, 2.25, 52.23], [-5.71, -2.63, 52.47], [-5.12, -3.89, 51.35], [-7.05, -2.09, 51.33], [-1.08, 1.73, 51.27], [-1.59, -0.77, 51.47], [-8.0, 2.45, 51.39], [-4.73, -1.38, 51.29], [-5.59, 4.79, 50.27], [-2.11, 7.74, 50.3], [-6.97, -3.59, 49.22], [-6.84, 3.95, 49.23], [-3.94, -3.0, 49.21], [-7.86, 1.02, 49.24], [-3.33, 7.03, 49.22], [-0.38, 0.04, 49.28], [-6.52, -4.99, 48.19], [-2.98, -1.9, 48.17], [-6.94, -1.76, 47.13], [-4.41, -1.63, 47.13], [-5.56, -3.88, 47.13], [-7.82, 2.85, 47.13], [-0.86, 1.44, 47.13], [-2.01, -0.81, 47.13], [-5.64, -2.42, 46.08], [-6.52, 2.18, 46.08], [-4.33, -3.09, 45.03], [-6.86, -3.22, 45.03], [-5.71, -0.96, 45.03], [-0.79, -0.02, 45.03], [-7.75, 1.39, 45.03], [-6.6, 3.64, 45.03], [-5.64, 4.74, 43.98], [-2.09, 7.81, 43.98], [-1.62, 6.43, 42.93], [-1.75, -1.12, 42.93], [-7.33, -1.83, 42.93], [-0.73, 1.82, 42.93], [-5.3, -4.19, 42.93], [-8.22, 2.77, 42.93], [-2.98, -1.91, 41.88], [-6.52, -4.98, 41.88], [-6.11, -1.04, 40.83], [-4.2, -2.71, 40.83], [-7.48, 1.08, 40.83], [-6.99, 3.57, 40.83], [-0.66, 0.37, 40.83], [-6.6, -3.52, 40.83], [-5.64, -2.42, 39.81], [-6.52, 2.18, 39.83], [-1.67, -0.75, 38.72], [-7.94, 2.49, 38.76], [-4.68, -1.31, 38.7], [-5.19, -3.82, 38.73], [-7.06, -2.16, 38.67], [-1.12, 1.72, 38.74], [-2.08, 7.9, 37.73], [-5.67, 4.69, 37.72], [-7.85, 1.1, 36.6], [-3.22, 7.01, 36.52], [-0.39, 0.12, 36.7], [-7.13, -3.59, 36.52], [-6.86, 3.87, 36.63], [-4.02, -3.01, 36.66], [-7.39, -0.37, 35.85], [-6.43, -4.93, 35.53], [-7.07, -5.93, 34.34], [-7.33, -0.33, 34.22], [-5.57, -3.84, 34.57], [-2.27, 0.88, 53.83], [-4.12, 4.05, 53.3], [-1.96, 5.55, 53.61], [-2.06, 0.71, 52.23], [-3.05, 5.04, 52.47], [-2.46, 3.78, 51.35], [-4.39, 5.58, 51.33], [-5.51, 3.27, 51.27], [-6.02, 0.76, 51.47], [-3.57, 0.92, 51.39], [-2.07, 6.3, 51.29], [-1.16, 3.25, 50.27], [-4.77, 0.06, 50.3], [-4.31, 4.09, 49.22], [-2.41, 2.42, 49.23], [-1.29, 4.68, 49.21], [-3.43, -0.52, 49.24], [-5.99, -0.65, 49.22], [-4.81, 1.58, 49.28], [-3.86, 2.69, 48.19], [-7.41, -0.37, 48.17], [-4.28, 5.92, 47.13], [-1.75, 6.05, 47.13], [-2.9, 3.8, 47.13], [-3.39, 1.31, 47.13], [-5.3, 2.98, 47.13], [-6.45, 0.72, 47.13], [-2.98, 5.25, 46.08], [-2.09, 0.65, 46.08], [-1.67, 4.59, 45.03], [-4.2, 4.46, 45.03], [-3.05, 6.71, 45.03], [-5.22, 1.52, 45.03], [-3.32, -0.15, 45.03], [-2.16, 2.11, 45.03], [-1.2, 3.21, 43.98], [-4.75, 0.14, 43.98], [-4.28, -1.25, 42.93], [-6.18, 0.42, 42.93], [-4.67, 5.84, 42.93], [-5.16, 3.36, 42.93], [-2.64, 3.49, 42.93], [-3.79, 1.24, 42.93], [-7.41, -0.38, 41.88], [-3.86, 2.7, 41.88], [-3.45, 6.64, 40.83], [-1.54, 4.97, 40.83], [-3.05, -0.45, 40.83], [-2.56, 2.03, 40.83], [-5.09, 1.9, 40.83], [-3.94, 4.15, 40.83], [-2.98, 5.26, 39.8], [-2.08, 0.64, 39.83], [-6.1, 0.79, 38.72], [-3.51, 0.95, 38.78], [-2.03, 6.36, 38.66], [-2.52, 3.88, 38.72], [-4.41, 5.54, 38.69], [-5.53, 3.24, 38.73], [-4.73, 0.22, 37.75], [-1.26, 3.14, 37.7], [-3.42, -0.43, 36.58], [-5.87, -0.68, 36.58], [-4.8, 1.62, 36.68], [-4.37, 4.19, 36.56], [-2.51, 2.35, 36.67], [-1.34, 4.65, 36.6], [-3.0, -1.92, 35.84], [-3.89, 2.81, 35.54], [-5.09, 2.44, 34.43], [-3.07, -1.92, 34.22], [-2.78, 3.56, 34.51]], "relaxed_positions_A": [[-3.55, -2.05, 6.65], [-5.33, -1.02, 8.44], [-3.55, -2.05, 10.24], [-5.32, -1.02, 13.71], [-3.55, -2.05, 15.51], [-5.32, -1.02, 17.3], [-3.55, -2.05, 20.83], [-5.32, -1.02, 22.63], [-3.55, -2.05, 24.42], [-5.3, -1.03, 27.92], [-3.52, -2.06, 29.71], [-5.29, -1.03, 31.5], [-5.32, 1.02, 6.65], [-7.1, 2.05, 8.44], [-5.32, 1.02, 10.24], [-7.09, 2.05, 13.71], [-5.32, 1.02, 15.51], [-7.09, 2.05, 17.3], [-5.32, 1.02, 20.83], [-7.09, 2.05, 22.63], [-5.32, 1.02, 24.42], [-7.06, 2.05, 27.91], [-5.3, 1.01, 29.71], [-7.07, 2.04, 31.5], [-1.78, 1.02, 6.65], [-3.55, 2.05, 8.44], [-1.78, 1.02, 10.24], [-3.55, 2.05, 13.71], [-1.77, 1.02, 15.51], [-3.55, 2.05, 17.3], [-1.77, 1.02, 20.83], [-3.55, 2.05, 22.63], [-1.77, 1.02, 24.42], [-3.53, 2.04, 27.91], [-1.75, 1.02, 29.7], [-3.52, 2.03, 31.49], [-3.55, 4.09, 6.65], [-5.33, 5.12, 8.44], [-3.55, 4.09, 10.24], [-5.32, 5.12, 13.71], [-3.55, 4.09, 15.51], [-5.32, 5.12, 17.3], [-3.55, 4.09, 20.83], [-5.32, 5.12, 22.63], [-3.55, 4.09, 24.42], [-5.3, 5.11, 27.91], [-3.53, 4.08, 29.7], [-5.3, 5.11, 31.5], [-7.1, 4.09, 6.65], [-7.1, -4.09, 8.44], [-7.1, 4.09, 10.24], [-7.09, -4.09, 13.71], [-7.09, 4.09, 15.51], [-7.09, -4.09, 17.3], [-7.09, 4.09, 20.83], [-7.09, -4.09, 22.63], [-7.09, 4.09, 24.42], [-7.07, -4.1, 27.91], [-7.07, 4.09, 29.71], [-7.08, -4.09, 31.5], [-7.1, -2.05, 6.65], [-1.78, 5.12, 8.44], [-7.1, -2.05, 10.24], [-1.77, 5.12, 13.71], [-7.09, -2.05, 15.51], [-1.77, 5.12, 17.3], [-7.09, -2.05, 20.83], [-1.77, 5.12, 22.63], [-7.09, -2.05, 24.42], [-1.76, 5.11, 27.91], [-7.07, -2.05, 29.71], [-1.77, 5.11, 31.48], [-1.78, 7.17, 6.65], [-1.78, -1.02, 8.44], [-1.78, 7.16, 10.24], [-1.77, -1.02, 13.71], [-1.77, 7.17, 15.51], [-1.77, -1.02, 17.3], [-1.77, 7.17, 20.83], [-1.77, -1.02, 22.63], [-1.77, 7.17, 24.42], [-1.75, -1.03, 27.91], [-1.75, 7.16, 29.7], [-1.73, -1.02, 31.48], [-6.72, 2.4, 53.88], [-6.79, -3.64, 53.35], [-4.64, -2.13, 53.66], [-6.51, 2.24, 52.28], [-5.73, -2.64, 52.52], [-5.13, -3.9, 51.39], [-7.06, -2.1, 51.37], [-1.1, 1.72, 51.32], [-1.61, -0.78, 51.52], [-8.01, 2.44, 51.44], [-4.75, -1.39, 51.34], [-5.61, 4.78, 50.31], [-2.12, 7.73, 50.35], [-6.99, -3.6, 49.27], [-6.86, 3.94, 49.28], [-3.96, -3.01, 49.26], [-7.88, 1.01, 49.29], [-3.35, 7.02, 49.27], [-0.39, 0.03, 49.33], [-6.53, -5.0, 48.23], [-3.0, -1.91, 48.21], [-6.95, -1.77, 47.17], [-4.43, -1.64, 47.17], [-5.58, -3.89, 47.17], [-7.84, 2.84, 47.17], [-0.88, 1.43, 47.17], [-2.03, -0.82, 47.17], [-5.65, -2.43, 46.13], [-6.54, 2.17, 46.13], [-4.35, -3.1, 45.08], [-6.88, -3.23, 45.08], [-5.73, -0.97, 45.08], [-0.8, -0.03, 45.08], [-7.77, 1.38, 45.08], [-6.61, 3.63, 45.08], [-5.65, 4.73, 44.03], [-2.11, 7.81, 44.03], [-1.64, 6.42, 42.98], [-1.77, -1.12, 42.98], [-7.35, -1.84, 42.98], [-0.75, 1.82, 42.98], [-5.31, -4.19, 42.98], [-8.23, 2.76, 42.98], [-2.99, -1.92, 41.93], [-6.54, -4.99, 41.93], [-6.12, -1.05, 40.88], [-4.22, -2.71, 40.88], [-7.5, 1.08, 40.88], [-7.01, 3.56, 40.88], [-0.67, 0.36, 40.88], [-6.61, -3.53, 40.88], [-5.66, -2.43, 39.82], [-6.53, 2.17, 39.85], [-1.67, -0.76, 38.78], [-7.96, 2.46, 38.82], [-4.71, -1.31, 38.75], [-5.19, -3.83, 38.8], [-7.09, -2.18, 38.73], [-1.16, 1.72, 38.79], [-2.1, 7.89, 37.73], [-5.67, 4.7, 37.76], [-7.89, 1.07, 36.64], [-3.27, 7.03, 36.59], [-0.4, 0.13, 36.79], [-7.12, -3.62, 36.58], [-6.86, 3.87, 36.73], [-4.0, -2.99, 36.77], [-7.42, -0.38, 35.81], [-6.36, -4.9, 35.53], [-6.94, -5.99, 34.42], [-7.32, -0.32, 34.21], [-5.46, -3.74, 34.74], [-2.28, 0.87, 53.88], [-4.13, 4.04, 53.35], [-1.98, 5.55, 53.66], [-2.08, 0.7, 52.28], [-3.07, 5.03, 52.52], [-2.47, 3.77, 51.39], [-4.4, 5.57, 51.37], [-5.53, 3.26, 51.32], [-6.04, 0.75, 51.52], [-3.58, 0.91, 51.44], [-2.09, 6.29, 51.34], [-1.17, 3.24, 50.31], [-4.78, 0.06, 50.35], [-4.33, 4.08, 49.27], [-2.42, 2.41, 49.28], [-1.3, 4.67, 49.26], [-3.45, -0.53, 49.29], [-6.01, -0.65, 49.27], [-4.83, 1.57, 49.33], [-3.87, 2.68, 48.23], [-7.43, -0.38, 48.21], [-4.29, 5.91, 47.17], [-1.77, 6.04, 47.17], [-2.92, 3.79, 47.17], [-3.41, 1.3, 47.17], [-5.31, 2.97, 47.17], [-6.46, 0.72, 47.17], [-2.99, 5.25, 46.13], [-2.11, 0.64, 46.13], [-1.69, 4.58, 45.08], [-4.22, 4.45, 45.08], [-3.07, 6.7, 45.08], [-5.24, 1.51, 45.08], [-3.33, -0.16, 45.08], [-2.18, 2.1, 45.08], [-1.22, 3.2, 44.03], [-4.77, 0.13, 44.03], [-4.29, -1.26, 42.98], [-6.2, 0.41, 42.98], [-4.69, 5.83, 42.98], [-5.18, 3.35, 42.98], [-2.65, 3.48, 42.98], [-3.8, 1.23, 42.98], [-7.42, -0.38, 41.93], [-3.88, 2.69, 41.93], [-3.46, 6.63, 40.88], [-1.56, 4.96, 40.88], [-3.07, -0.46, 40.88], [-2.58, 2.02, 40.88], [-5.11, 1.89, 40.88], [-3.95, 4.15, 40.88], [-2.99, 5.25, 39.82], [-2.1, 0.64, 39.84], [-6.09, 0.79, 38.77], [-3.54, 0.93, 38.81], [-2.05, 6.37, 38.74], [-2.52, 3.87, 38.77], [-4.44, 5.53, 38.8], [-5.55, 3.26, 38.81], [-4.75, 0.2, 37.74], [-1.27, 3.13, 37.69], [-3.45, -0.47, 36.63], [-5.92, -0.67, 36.62], [-4.8, 1.6, 36.7], [-4.36, 4.19, 36.69], [-2.54, 2.36, 36.72], [-1.32, 4.66, 36.67], [-3.03, -1.94, 35.83], [-3.92, 2.88, 35.55], [-5.24, 2.64, 34.57], [-3.09, -1.92, 34.22], [-2.77, 3.65, 34.62]], "largest_force_eV_per_A": 0.094}, "notes_on_the_results": {"warnings": ["AlF₃'s bare levels, and so the dipole, are those of its partly filled plane, and may be far from a real surface's. So may the line-up, where the crystals hardly bond.", "The joined cell has rearranged, moving an atom of F in AlF₃ by 1.7 Å, and another search could end elsewhere.", "Alone, the slab of AlF₃ has rearranged, moving an atom of F by 1.7 Å, much as in the joined cell. Its bare levels are that slab's, and the work is measured against it."]}, "run_times": ["structure search with the learned potential PET-MAD and D3 (228 atoms): 1,319 s on 16 vCPUs (AMD EPYC).", "r²SCAN+rVV10 potentials and edges of a bulk crystal in our DFT code, 2 runs (6 to 8 atoms): 4 to 9 s each on 16 vCPUs (AMD EPYC).", "HSE06 band edges of a bulk crystal in our DFT code, 2 runs (6 to 8 atoms): 10 to 31 s each on 16 vCPUs (Intel Xeon).", "r²SCAN+rVV10 relaxation of a slab in our DFT code, 5 runs (84 to 228 atoms): 55 to 1,530 s each on 16 vCPUs (AMD EPYC).", "r²SCAN+rVV10 single point of a slab in our DFT code, 2 runs (228 atoms): 371 to 396 s each on 60 vCPUs (Intel Xeon).", "r²SCAN+rVV10 single point of a slab in our DFT code, 3 runs (84 to 144 atoms): 153 to 316 s each on 16 vCPUs (AMD EPYC, Intel Xeon)."]}